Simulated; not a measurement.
{"formula": "BaGa4O7", "space_group": "P6_3/m", "property": "Raman spectrum", "method": {"name": "harmonic modes at Γ, from force constants, Born charges and Raman tensors by perturbation theory in r²SCAN, with Placzek's formula for a powder's areas at 532 nm and 300 K, off resonance", "program": "The DFT code, with our own scripts for the modes, their symmetries and their areas", "known_error": "In our tests on 40 insulators, half of 110 measured Raman lines were met within 1.4%, and nine in ten within 7%; the line of largest area was the one that is measured strongest in 8 of 10 crystals (whose spectra we took from memory), and no efficiency was set against a measured one."}, "notes": ["Strongest means of largest area. Widths aren't calculated, and a narrow line may stand taller.", "Only a few kinds of bond are examined in naming a mode's motion, so it may also stretch others.", "The remaining notes are on the crystal's structure and ground state.", "The gap in r²SCAN is typically 20 to 30% too narrow, by our tests."], "caution": "Some of these results are doubtful; see the notes after them.", "values": {"lines_allowed_by_symmetry": 17, "strongest_line_cm-1": 454, "strongest_line_percent_of_area": 24, "strongest_line_efficiency_1e-9_per_cm_per_sr": 32, "total_efficiency_1e-9_per_cm_per_sr": 130, "lines": [{"frequency_cm-1": 76, "symmetry": "E2g", "area_percent_of_strongest": 22, "kinetic_energy_and_motion": "Ba 92%"}, {"frequency_cm-1": 165, "symmetry": "E2g", "area_percent_of_strongest": 49, "kinetic_energy_and_motion": "Ga 54%, O 39%"}, {"frequency_cm-1": 173, "symmetry": "Ag", "area_percent_of_strongest": 1, "kinetic_energy_and_motion": "Ga 97%"}, {"frequency_cm-1": 176, "symmetry": "E1g", "area_percent_of_strongest": 1, "kinetic_energy_and_motion": "Ga 71%, O 29%"}, {"frequency_cm-1": 202, "symmetry": "E2g", "area_percent_of_strongest": 23, "kinetic_energy_and_motion": "O 88%"}, {"frequency_cm-1": 260, "symmetry": "E1g", "area_percent_of_strongest": 10, "kinetic_energy_and_motion": "Ga 73%, O 27%"}, {"frequency_cm-1": 262, "symmetry": "E2g", "area_percent_of_strongest": 2, "kinetic_energy_and_motion": "Ga 76%, O 24%"}, {"frequency_cm-1": 300, "symmetry": "Ag", "area_percent_of_strongest": 2, "kinetic_energy_and_motion": "Ga 95%"}, {"frequency_cm-1": 343, "symmetry": "E1g", "area_percent_of_strongest": 11, "kinetic_energy_and_motion": "O 67%, Ga 33%"}, {"frequency_cm-1": 349, "symmetry": "E2g", "area_percent_of_strongest": 8, "kinetic_energy_and_motion": "O 70%, Ga 30%"}, {"frequency_cm-1": 421, "symmetry": "E2g", "area_percent_of_strongest": 16, "kinetic_energy_and_motion": "O 83%, Ga 17%; stretches Ga–O"}, {"frequency_cm-1": 422, "symmetry": "E1g", "area_percent_of_strongest": 10, "kinetic_energy_and_motion": "O 83%, Ga 17%; stretches Ga–O"}, {"frequency_cm-1": 454, "symmetry": "Ag", "area_percent_of_strongest": 100, "kinetic_energy_and_motion": "O 97%"}, {"frequency_cm-1": 498, "symmetry": "Ag", "area_percent_of_strongest": 77, "kinetic_energy_and_motion": "O 98%; stretches Ga–O"}, {"frequency_cm-1": 683, "symmetry": "E2g", "area_percent_of_strongest": 23, "kinetic_energy_and_motion": "O 93%; stretches Ga–O"}, {"frequency_cm-1": 683, "symmetry": "E1g", "area_percent_of_strongest": 13, "kinetic_energy_and_motion": "O 93%; stretches Ga–O"}, {"frequency_cm-1": 715, "symmetry": "Ag", "area_percent_of_strongest": 44, "kinetic_energy_and_motion": "O 98%; stretches Ga–O"}], "optical_modes_by_where_symmetry_allows_them": {"Raman": "5Ag + 5E1g + 7E2g", "infrared": "6Au + 6E1u", "neither Raman nor infrared": "7Bg + 5Bu + 5E2u"}, "mean_electronic_permittivity": 3.53}, "structure": {"cell": {"a": 5.08, "c": 13.707}, "sites": [["Ba", "2c", "1/3", "2/3", 0.25], ["Ga", "4e", 0, 0, 0.115], ["Ga", "4f", "1/3", "2/3", 0.5067], ["O", "2a", 0, 0, 0.25], ["O", "12i", 0.0076, 0.3557, 0.081]], "relaxed_in": "r²SCAN", "starting_structure": "a guess, made by putting other elements into another crystal's structure, and relaxing or resizing it with learned potentials"}, "ground_state": {"method": "r²SCAN", "program": "dft", "energy_above_hull_meV_per_atom": 0, "magnetic_order": "none"}, "notes_on_the_results": {"notes": ["The line at 498 cm⁻¹ is 77% as strong as the strongest, so the calculation's error could make them change places.", "In the vibration at 454 cm⁻¹, with the largest move of an atom taken as 0.1 Å, the first-order changes of length include −0.03 to +0.07 Å for Ga–O (1.85 to 2.02 Å long, and changing most at 2.02) and −0.04 to 0.00 Å for Ba–O (2.83 to 2.93 Å long, and changing most at 2.83).", "For the three strongest lines, the sites with at least 15% of the kinetic energy are: O2 (97%) in the Ag line at 454 cm⁻¹; O2 (98%) in the Ag line at 498 cm⁻¹; Ga1 (53%) and O1 (24%) in the E2g line at 165 cm⁻¹. An element's sites are numbered in the structure's order.", "A separate calculation of its harmonic spectrum, by frozen waves, found no imaginary mode at its own wavevectors.", "The remaining notes are on the crystal's structure and ground state.", "Learned potentials relaxed some other structures of this formula and put them higher, and DFT didn't calculate them, so one may still be lower."]}, "run_times": {"this_property": ["r²SCAN DFPT Γ-point phonons, permittivity and Born charges with their ground state (24 atoms, 50 k-points, further k-points of its own for the field's response): 57 s on 16 vCPUs (AMD EPYC).", "r²SCAN DFPT Raman tensors and χ⁽²⁾ with their ground state (24 atoms, 18 k-points, 50-point k-mesh for the density and further k-points of its own for the field's response): 2.3 min on 16 vCPUs (AMD EPYC).", "Together these used 51 vCPU-minutes."]}}